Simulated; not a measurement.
{"formula": "Sc6Pt5Al", "space_group": "P2/m", "property": "Bader charges", "method": {"name": "r²SCAN, with Bader's analysis of the density", "program": "our DFT code", "known_error": "In our tests on over 100 crystals, our DFT code's and VASP's mean charges of an element differed by 0.01 e in the median, and by about 0.3 e at most, in perchlorates, where our DFT code's match a calculation with all the electrons."}, "notes": ["Sites are numbered by element in the order of the structure's list, and are given only where an element's atoms differ by 0.05 e or more.", "A Bader charge is not an oxidation state: in a salt it's usually smaller, and in an alloy it also counts how the atoms share the space.", "Our own script averages the atoms' charges, and gives any maximum of the density on a bond between two like atoms of a non-metal or metalloid to those atoms.", "Electrons between the atoms, as in an electride, count as an atom's unless the density has a maximum there.", "The values leave out spin–orbit coupling."], "values": {"mean_charges_e": {"Sc": 1.63, "Pt": -1.94, "Al": -0.11}, "charges_of_unlike_sites_e": {"Pt1": -2.02, "Pt2": -1.67, "Pt3": -2.17}, "mean_basin_volumes_Å3": {"Sc": 10.4, "Pt": 27.3, "Al": 17.6}}, "structure": {"cell": {"a": 4.624, "b": 6.577, "c": 7.473, "beta": 107.72}, "sites": [["Sc", "2i", 0, 0.2351, 0], ["Sc", "4o", 0.3286, 0.2526, 0.6589], ["Pt", "1d", 0.5, 0, 0], ["Pt", "2m", 0.1739, 0, 0.3466], ["Pt", "2n", 0.1441, 0.5, 0.2836], ["Al", "1e", 0.5, 0.5, 0]], "relaxed_in": "r²SCAN", "starting_structure": "a guess, made by putting other elements into a known structure and scaling its cell"}, "ground_state": {"method": "r²SCAN", "program": "our DFT code", "energy_above_hull_meV_per_atom": 49, "magnetic_order": "none"}, "notes_on_the_results": {"notes": ["The remaining notes are on the crystal's structure and ground state.", "The crystal's structure is within 0.1 Å of space group Cmmm."]}, "run_times": {"this_property": ["Our DFT code, r²SCAN single point with Bader charges (12 atoms, 400 k-points): 18 s on 16 vCPUs (AMD EPYC)."]}}